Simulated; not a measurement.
{"series": "Adsorption of the chlorosilanes on bare β-Ga₂O₃(010), beyond DFT", "what_changes": "the number of Cl", "about": "These values are gathered from the members' own records, and the series may have further members that aren't given here. A pair of members is compared in the methods that have both. The methods disagree on it if two put it in opposite orders, each by more than any stated margin, and it's otherwise too close to tell if one is within that margin. Signs are counted likewise. A percentage is null where the mean size is within the margin. Agreement between methods doesn't show that they're right.", "quantities": [{"quantity": "adsorption energy, in eV", "methods_and_checks": ["Plane-wave PAW DFT, with one adsorbate in a periodic slab's cell. A learned potential proposed the poses, r²SCAN+rVV10 relaxed the best, and the other functionals took its lowest structure, which they relaxed again on metals and left as it was elsewhere, so another form may be lower in them. Each value is for the lowest structure found in which the adsorbate stays whole, counted from the clean slab and the free adsorbate, and is negative for binding. A member that reacted in every start, or in effect in its lowest structure, is missing. Reactions weren't searched for and no barrier was calculated, so a member with no remark on a lower product may be only metastable too. Members can also differ in their cell, as each one's coverage shows, and unlike surfaces in their slab's thickness and in how fully they're ended. The methods beyond DFT are single points on r²SCAN+rVV10's structures. The RPA takes the whole slab and PBEsol's orbitals, and rSE adds renormalised single excitations. A CCSD(T)-corrected value is RPA+rSE's on the slab, or failing that r²SCAN+rVV10's, plus CCSD(T)'s difference from it on a capped cluster."], "members": [{"member": "SiH4", "note": "0.7 per nm²; Si bonded to the surface's O at 1.82 Å, with 2 Si–H bonds much stretched; counted from a metastable form of the clean slab; the search also met a lower product of a reaction, at -2.41 eV in r²SCAN+rVV10; in r²SCAN+rVV10 its class is unchecked against measurements; its own record has a doubt; in RPA+rSE its class is unchecked against measurements", "RPA+rSE": -1.21, "RPA": -1.07, "r²SCAN+rVV10": -1.54, "rev-vdW-DF2": -1.18, "RPBE-D3": -0.95, "HSE06-D3": -1.6, "ωB97M-V": -1.42}, {"member": "SiCl4", "note": "0.7 per nm²; Si bonded to the surface's O at 1.80 Å; counted from a metastable form of the clean slab; the search also met a lower product of a reaction, at -5.22 eV in r²SCAN+rVV10; in r²SCAN+rVV10 its class is unchecked against measurements; in RPA+rSE its class is unchecked against measurements", "RPA+rSE": -2.07, "RPA": -1.72, "r²SCAN+rVV10": -2.14, "rev-vdW-DF2": -1.81, "RPBE-D3": -1.36, "HSE06-D3": -2.28, "ωB97M-V": -2.26}], "agreement": {"margin": 0.05, "all methods": {"on_each_member's_sign": {"agree": 2, "disagree": 0}, "on_each_pair's_order": {"agree": 1, "disagree": 0}}, "RPA against RPA+rSE": {"on_each_member's_sign": {"agree": 2, "disagree": 0}, "on_each_pair's_order": {"agree": 1, "disagree": 0}, "mean_difference": 0.245, "mean_absolute_difference_as_percent_of_the_mean_size": 14.9, "mean_absolute_difference_in_changes_between_members_as_percent_of_their_mean_size": 24.4}, "r²SCAN+rVV10 against RPA+rSE": {"on_each_member's_sign": {"agree": 2, "disagree": 0}, "on_each_pair's_order": {"agree": 1, "disagree": 0}, "mean_difference": -0.2, "mean_absolute_difference_as_percent_of_the_mean_size": 12.2, "mean_absolute_difference_in_changes_between_members_as_percent_of_their_mean_size": 30.2}, "rev-vdW-DF2 against RPA+rSE": {"on_each_member's_sign": {"agree": 2, "disagree": 0}, "on_each_pair's_order": {"agree": 1, "disagree": 0}, "mean_difference": 0.145, "mean_absolute_difference_as_percent_of_the_mean_size": 8.8, "mean_absolute_difference_in_changes_between_members_as_percent_of_their_mean_size": 26.7}, "RPBE-D3 against RPA+rSE": {"on_each_member's_sign": {"agree": 2, "disagree": 0}, "on_each_pair's_order": {"agree": 1, "disagree": 0}, "mean_difference": 0.485, "mean_absolute_difference_as_percent_of_the_mean_size": 29.6, "mean_absolute_difference_in_changes_between_members_as_percent_of_their_mean_size": 52.3}, "HSE06-D3 against RPA+rSE": {"on_each_member's_sign": {"agree": 2, "disagree": 0}, "on_each_pair's_order": {"agree": 1, "disagree": 0}, "mean_difference": -0.3, "mean_absolute_difference_as_percent_of_the_mean_size": 18.3, "mean_absolute_difference_in_changes_between_members_as_percent_of_their_mean_size": 20.9}, "ωB97M-V against RPA+rSE": {"on_each_member's_sign": {"agree": 2, "disagree": 0}, "on_each_pair's_order": {"agree": 1, "disagree": 0}, "mean_difference": -0.2, "mean_absolute_difference_as_percent_of_the_mean_size": 12.2, "mean_absolute_difference_in_changes_between_members_as_percent_of_their_mean_size": 2.3}}}]}